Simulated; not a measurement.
{"material": "P3₁21 GeO₂(10-10) on Pca2₁ ZrO₂(210)", "family": "junctions of semiconductors and insulators", "design": {"substrate": "ZrO2 Pca2_1", "film": "GeO2 P3_121", "fit": 1}, "method": "One abrupt interface between two stoichiometric slabs in vacuum, at 0 K, with the film strained to the substrate. Indices are on the axes of each space group's standard setting. Each crystal was relaxed beforehand in r²SCAN+rVV10 in VASP. The learned potential PET-MAD ranked its faces and endings, and with D3 chose the arrangement, and but for magnetic metals and some other magnets set the film's thinning and inner displacements and each slab's far face, which DFT holds as they are. r²SCAN+rVV10 in our DFT code (PAW, 480 eV, dipole correction) relaxed up to 6 Å on each side of the interface, and the same atoms of each slab alone, for up to three pairs of endings. The values are those of the pair with the highest work of separation less the cost of its two cuts, which is the potential's less what the bare slabs gain in DFT. Band edges are those of the unstrained bulk crystals in HSE06, plus any spin–orbit shift from r²SCAN in VASP, lined up by the atoms' potentials in each slab's middle, and followed to the interface along any field there.", "check_against_measurements": {"summary": "The valence offsets were compared with published measurements on 103 pairs, whatever face was measured, and the conduction offsets on 40, many of them derived from measured gaps. They were 0.91 and 0.93 eV off (root mean square). Half of the valence offsets were within 0.38 eV, but 19 missed by over 1 eV, and the worst by 3.9 eV. Sorted afterwards, those with a face that is said to be made neutral by a partly filled plane, or with a warning of a field, did no better than predicting no change, and those with a gap of over 6 eV were about 1.2 eV off. The work and the dipole are unchecked. About a fifth of the library was added after this comparison: most of its magnets, ordered alloys and semimetals, every crystal of over 24 atoms, and those with Pr, Nd or a noble gas.", "properties": {"valence offset": {"bar": "missed, with a mean error in a change of 0.92 eV, against a bar of 0.35 and 1.76 for predicting no change", "least_change_taken_as_resolved": "0.95 eV"}, "conduction offset": {"bar": "missed, with a mean error in a change of 0.70 eV, against a bar of 0.35 and 1.42 for predicting no change", "least_change_taken_as_resolved": "0.95 eV"}}}, "warnings": ["Nothing tests how far the two crystals would react in time, or whether this interface could be grown. Other faces, endings or oxygen contents can give very different values."], "caution": "Some of these results are doubtful; see the notes after them.", "substrate": {"formula": "ZrO2", "space_group": "Pca2_1", "lattice_lengths_A": [5.272, 5.064, 5.085], "face": "(210)", "cells_in_the_ending": 1, "outer_planes_before_relaxing": "ZrO, ZrO at 0.3 Å, O₃ at 0.7 Å, O₂ at 1.1 Å", "on_the_relaxed_bare_face": "each element's outermost atom lies at a depth of 0.0 Å for O and 0.7 Å for Zr", "hse06_gap_eV": 5.5, "r2scan_rvv10_gap_without_spin_orbit_coupling_eV": 4.39, "spin_orbit_coupling_included": true, "bare_ionisation_energy_eV": 7.57, "bare_electron_affinity_eV": 2.07}, "film": {"formula": "GeO2", "space_group": "P3_121", "lattice_lengths_A": [4.927, 4.927, 5.651], "face": "(10-10)", "cells_in_the_ending": 1, "outer_planes_before_relaxing": "O, GeO at 0.5 Å, GeO at 1.2 Å, O at 1.6 Å", "on_the_relaxed_bare_face": "each element's outermost atom lies at a depth of 0.0 Å for O and 1.0 Å for Ge", "note": "The lattice lengths are the unstrained crystal's, and the bare levels the strained film's.", "hse06_gap_eV": 5.43, "r2scan_rvv10_gap_without_spin_orbit_coupling_eV": 4.14, "spin_orbit_coupling_included": true, "bare_ionisation_energy_eV": 11.16, "bare_electron_affinity_eV": 5.72}, "fit": "2 cells of GeO₂(10-10) on 1 of ZrO₂(210), with [1-210] along [001], in 58.1 Å² and 186 atoms; the film is strained by +3.2% and +1.0% in the plane and −1.1% along its normal", "values": {"valence_offset_eV": -0.89, "conduction_offset_eV": -0.96, "work_of_separation_J_per_m2": 2.7, "shortest_distance_across_A": 1.76, "interface_dipole_eV": 2.7, "alignment": "staggered (type II), with the lower conduction edge in GeO₂ and the higher valence edge in ZrO₂"}, "standard_errors": {}, "definitions": {"valence_offset_eV": "The film's valence edge less the substrate's.", "conduction_offset_eV": "The film's conduction edge less the substrate's.", "work_of_separation_J_per_m2": "The energy to part the interface into two relaxed slabs, with the film still strained.", "shortest_distance_across_A": "The shortest distance between an atom of the substrate and one of the film.", "interface_dipole_eV": "How far joining raises the film's levels against the substrate's, from where a common vacuum level puts them."}, "search": ["the learned potential PET-MAD, with D3's dispersion, relaxed 64 placings of 2 pairs of endings, and has a work of separation of 2.63 J/m² for this one", "ZrO₂ ends, before relaxing and in one cell of its face, in ZrO, ZrO at 0.3 Å, O₃ at 0.7 Å, O₂ at 1.1 Å", "GeO₂ ends, before relaxing and in one cell of its face, in O, GeO at 0.5 Å, GeO at 1.2 Å, O at 1.6 Å", "GeO₂ is chiral, and the search may have laid it in either hand"], "other_endings": ["in the same DFT with GeO₂ ending in O, Ge at 0.4 Å, O at 0.7 Å, O at 1.7 Å, which ranks 1.35 J/m² behind: valence offset −1.14 eV, conduction offset −1.20 eV, dipole +1.02 eV and work of separation 1.39 J/m², with a bare ionisation energy of 9.72 eV for GeO₂ and Ge–O nearest across (its joined cell's furthest atom, of O, moved 0.96 Å; less sure, for states deep in a bare slab's gap and a rearranged bare slab)"], "bonding": "shortest distance across 1.76 Å (Ge–O, the film's atom first); contacts within 1.17 times their covalent radii and 0.7 Å of both atoms' shortest: Ge–O 3.4 per nm² at 1.76–1.77 Å, O–Zr 3.4 per nm² at 2.00 Å", "structure": {"cell_A": [[5.085, 0.0, 0.0], [0.0, 11.418, 0.0], [0.0, 0.0, 51.84]], "symbols": "O Zr Zr O O O O O O Zr Zr O O Zr Zr O O O O O O Zr Zr O O Zr Zr O O O O O O Zr Zr O O Zr Zr O O O O O O Zr Zr O O Zr Zr O O O O O O Zr Zr O O Zr Zr O O O O O O Zr Zr O O Zr Zr O O O O O O Zr Zr O O Zr Zr O O O O O O Zr Zr O O Ge O O O Ge Ge O O O Ge O O O Ge Ge O O O Ge O O O Ge Ge O O O Ge O O O Ge Ge O O O Ge O O O Ge Ge O O O Ge O O O Ge Ge O O O Ge O O O Ge Ge O O O Ge O O O Ge Ge O O O Ge O O O Ge Ge O O O Ge O O O Ge Ge O O", "substrate_atoms": 96, "positions_from_the_learned_potential_A": [[0.91, 6.38, 6.52], [2.08, 5.04, 7.33], [0.16, 10.7, 7.17], [1.18, 0.81, 6.5], [1.36, 9.08, 7.31], [3.96, 8.96, 7.49], [0.93, 3.41, 7.49], [3.45, 3.36, 7.58], [3.49, 0.03, 7.89], [2.28, 1.73, 7.94], [0.13, 7.46, 8.04], [3.49, 6.18, 8.23], [0.96, 10.99, 8.99], [2.65, 9.58, 8.91], [4.88, 3.67, 9.19], [0.99, 5.55, 9.04], [1.15, 2.08, 9.62], [3.71, 1.99, 9.84], [1.34, 8.08, 9.74], [3.89, 8.02, 9.94], [3.23, 4.45, 10.25], [2.62, 6.39, 10.28], [5.04, 0.49, 10.58], [3.32, 10.7, 10.55], [0.66, 3.89, 11.28], [2.47, 2.77, 11.35], [0.02, 8.29, 11.62], [0.74, 10.19, 11.62], [1.27, 6.56, 11.93], [3.81, 6.48, 12.09], [1.27, 1.2, 12.11], [3.81, 1.11, 12.27], [3.25, 8.91, 12.56], [2.55, 10.82, 12.58], [0.01, 4.96, 12.87], [3.25, 3.83, 12.89], [0.71, 8.34, 13.66], [2.55, 7.21, 13.67], [0.01, 1.35, 13.96], [0.71, 3.26, 13.99], [1.27, 11.06, 14.27], [3.81, 10.97, 14.43], [1.27, 5.69, 14.45], [3.81, 5.61, 14.61], [3.25, 1.98, 14.89], [2.55, 3.9, 14.92], [0.01, 9.46, 15.21], [3.25, 8.33, 15.22], [0.71, 1.41, 15.99], [2.55, 0.28, 16.01], [0.01, 5.84, 16.3], [0.71, 7.75, 16.32], [1.27, 4.13, 16.61], [3.81, 4.04, 16.77], [1.27, 10.18, 16.79], [3.81, 10.1, 16.95], [3.25, 6.47, 17.23], [2.55, 8.39, 17.26], [0.01, 2.53, 17.55], [3.25, 1.4, 17.56], [0.71, 5.9, 18.33], [2.55, 4.77, 18.35], [0.01, 10.33, 18.64], [0.71, 0.83, 18.66], [1.27, 8.62, 18.94], [3.81, 8.54, 19.11], [1.27, 3.26, 19.12], [3.81, 3.16, 19.32], [3.29, 10.97, 19.62], [2.54, 1.46, 19.61], [5.06, 6.99, 19.87], [3.26, 5.81, 19.94], [0.77, 10.45, 20.67], [2.52, 9.26, 20.68], [0.04, 3.39, 20.98], [0.75, 5.28, 20.96], [1.32, 1.78, 21.27], [3.83, 1.62, 21.47], [1.21, 7.76, 21.39], [3.75, 7.61, 21.6], [3.52, 4.12, 22.24], [2.46, 5.97, 22.03], [5.05, 0.07, 22.28], [3.42, 10.11, 22.31], [0.95, 3.58, 23.03], [2.62, 2.26, 23.08], [4.91, 7.95, 23.24], [0.83, 9.72, 23.33], [1.05, 6.39, 23.5], [3.64, 6.28, 23.78], [1.29, 0.81, 23.59], [3.76, 0.69, 23.93], [3.53, 8.85, 24.79], [2.43, 10.58, 24.25], [4.91, 4.77, 24.17], [3.49, 3.27, 24.86], [1.45, 3.1, 45.33], [0.75, 4.46, 44.45], [0.91, 5.95, 45.34], [4.18, 4.02, 44.12], [3.18, 7.04, 43.99], [1.52, 7.3, 44.43], [4.06, 2.56, 43.13], [0.59, 7.61, 42.95], [1.49, 4.81, 42.9], [3.37, 3.03, 41.61], [2.31, 4.42, 41.43], [3.23, 5.87, 41.1], [1.2, 3.97, 40.16], [0.44, 6.93, 39.82], [3.88, 6.4, 39.57], [1.34, 2.56, 39.13], [2.98, 7.74, 38.88], [3.74, 4.99, 38.54], [0.7, 3.08, 37.59], [4.78, 4.48, 37.24], [0.7, 5.87, 36.89], [3.74, 3.97, 35.94], [2.98, 6.93, 35.6], [1.34, 6.4, 35.35], [3.88, 2.56, 34.91], [0.44, 7.74, 34.65], [1.2, 4.99, 34.32], [3.24, 3.08, 33.36], [2.24, 4.48, 33.02], [3.24, 5.87, 32.67], [1.2, 3.97, 31.71], [0.44, 6.93, 31.38], [3.88, 6.4, 31.13], [1.34, 2.56, 30.69], [2.98, 7.73, 30.43], [3.79, 4.99, 30.1], [0.71, 3.1, 29.15], [4.82, 4.51, 28.78], [0.73, 5.92, 28.41], [3.75, 4.02, 27.5], [2.94, 6.89, 26.93], [1.28, 6.33, 26.8], [3.89, 2.61, 26.46], [0.42, 7.71, 26.09], [0.9, 4.95, 25.84], [1.45, 8.81, 45.33], [0.75, 10.17, 44.45], [0.91, 0.24, 45.34], [4.18, 9.73, 44.12], [3.18, 1.33, 43.99], [1.52, 1.59, 44.43], [4.06, 8.27, 43.13], [0.59, 1.91, 42.95], [1.49, 10.52, 42.9], [3.37, 8.74, 41.61], [2.31, 10.13, 41.43], [3.23, 0.16, 41.1], [1.2, 9.68, 40.16], [0.44, 1.22, 39.82], [3.88, 0.69, 39.57], [1.34, 8.27, 39.13], [2.98, 2.03, 38.88], [3.74, 10.7, 38.54], [0.7, 8.79, 37.59], [4.78, 10.19, 37.24], [0.7, 0.16, 36.89], [3.74, 9.68, 35.94], [2.98, 1.22, 35.6], [1.34, 0.69, 35.35], [3.88, 8.27, 34.91], [0.44, 2.03, 34.65], [1.2, 10.7, 34.32], [3.24, 8.79, 33.36], [2.24, 10.19, 33.02], [3.24, 0.16, 32.67], [1.2, 9.68, 31.71], [0.44, 1.22, 31.38], [3.88, 0.69, 31.13], [1.34, 8.26, 30.7], [2.97, 2.02, 30.43], [3.75, 10.68, 30.11], [0.71, 8.78, 29.15], [4.8, 10.18, 28.81], [0.66, 0.2, 28.51], [3.79, 9.65, 27.48], [2.98, 1.31, 27.16], [1.34, 0.71, 26.98], [3.87, 8.28, 26.42], [0.45, 2.05, 26.28], [1.48, 10.73, 26.0]], "relaxed_positions_A": [[0.91, 6.38, 6.52], [2.08, 5.04, 7.33], [0.16, 10.7, 7.17], [1.18, 0.81, 6.5], [1.36, 9.08, 7.31], [3.96, 8.96, 7.49], [0.93, 3.41, 7.49], [3.45, 3.36, 7.58], [3.49, 0.03, 7.89], [2.28, 1.73, 7.94], [0.13, 7.46, 8.04], [3.49, 6.18, 8.23], [0.96, 10.99, 8.99], [2.65, 9.58, 8.91], [4.88, 3.67, 9.19], [0.99, 5.55, 9.04], [1.15, 2.08, 9.62], [3.71, 1.99, 9.84], [1.34, 8.08, 9.74], [3.89, 8.02, 9.94], [3.23, 4.45, 10.25], [2.62, 6.39, 10.28], [5.04, 0.49, 10.58], [3.32, 10.7, 10.55], [0.66, 3.89, 11.28], [2.47, 2.77, 11.35], [0.02, 8.29, 11.62], [0.74, 10.19, 11.62], [1.27, 6.56, 11.93], [3.81, 6.48, 12.09], [1.27, 1.2, 12.11], [3.81, 1.11, 12.27], [3.25, 8.91, 12.56], [2.55, 10.82, 12.58], [0.01, 4.96, 12.87], [3.25, 3.83, 12.89], [0.71, 8.34, 13.66], [2.55, 7.21, 13.67], [0.01, 1.35, 13.96], [0.71, 3.26, 13.99], [1.27, 11.06, 14.27], [3.81, 10.97, 14.43], [1.27, 5.69, 14.45], [3.81, 5.61, 14.61], [3.25, 1.98, 14.89], [2.55, 3.9, 14.92], [0.01, 9.46, 15.21], [3.25, 8.33, 15.22], [0.71, 1.41, 15.99], [2.55, 0.28, 16.01], [0.01, 5.84, 16.3], [0.71, 7.75, 16.32], [1.27, 4.13, 16.61], [3.81, 4.04, 16.77], [1.27, 10.18, 16.79], [3.81, 10.1, 16.95], [3.25, 6.47, 17.23], [2.55, 8.39, 17.26], [0.01, 2.53, 17.55], [3.25, 1.4, 17.56], [0.71, 5.9, 18.33], [2.55, 4.77, 18.35], [0.01, 10.33, 18.64], [0.71, 0.83, 18.66], [1.27, 8.62, 18.94], [3.81, 8.54, 19.11], [1.27, 3.26, 19.12], [3.81, 3.16, 19.32], [3.29, 10.98, 19.62], [2.55, 1.46, 19.6], [5.06, 6.99, 19.87], [3.25, 5.81, 19.95], [0.77, 10.45, 20.67], [2.52, 9.26, 20.68], [0.05, 3.39, 20.98], [0.74, 5.28, 20.97], [1.32, 1.78, 21.27], [3.84, 1.62, 21.47], [1.21, 7.76, 21.39], [3.75, 7.62, 21.6], [3.53, 4.12, 22.25], [2.46, 5.98, 22.03], [5.05, 0.07, 22.28], [3.41, 10.11, 22.32], [0.95, 3.58, 23.03], [2.62, 2.26, 23.08], [4.91, 7.95, 23.25], [0.83, 9.71, 23.33], [1.04, 6.39, 23.51], [3.63, 6.29, 23.79], [1.3, 0.81, 23.6], [3.76, 0.69, 23.94], [3.53, 8.85, 24.79], [2.43, 10.59, 24.26], [4.9, 4.77, 24.16], [3.49, 3.26, 24.86], [1.45, 3.1, 45.31], [0.76, 4.45, 44.42], [0.92, 5.94, 45.32], [4.18, 4.02, 44.1], [3.18, 7.04, 43.97], [1.52, 7.3, 44.4], [4.07, 2.56, 43.11], [0.59, 7.61, 42.93], [1.49, 4.81, 42.88], [3.37, 3.02, 41.59], [2.31, 4.42, 41.41], [3.23, 5.86, 41.08], [1.2, 3.97, 40.13], [0.44, 6.93, 39.8], [3.88, 6.4, 39.55], [1.34, 2.56, 39.1], [2.99, 7.73, 38.85], [3.74, 4.99, 38.52], [0.7, 3.08, 37.56], [4.78, 4.47, 37.22], [0.7, 5.87, 36.86], [3.74, 3.97, 35.91], [2.99, 6.93, 35.58], [1.34, 6.4, 35.33], [3.88, 2.56, 34.88], [0.44, 7.73, 34.63], [1.2, 4.99, 34.3], [3.24, 3.08, 33.34], [2.24, 4.47, 32.99], [3.25, 5.87, 32.64], [1.2, 3.97, 31.69], [0.44, 6.93, 31.36], [3.88, 6.4, 31.11], [1.34, 2.56, 30.66], [2.98, 7.73, 30.41], [3.78, 4.98, 30.09], [0.71, 3.09, 29.12], [4.81, 4.49, 28.77], [0.71, 5.91, 28.41], [3.73, 4.0, 27.49], [2.93, 6.87, 26.93], [1.28, 6.32, 26.8], [3.89, 2.6, 26.46], [0.41, 7.69, 26.09], [0.89, 4.94, 25.84], [1.45, 8.81, 45.31], [0.76, 10.16, 44.42], [0.92, 0.23, 45.32], [4.18, 9.73, 44.1], [3.18, 1.33, 43.97], [1.52, 1.59, 44.4], [4.07, 8.26, 43.11], [0.59, 1.9, 42.93], [1.49, 10.52, 42.88], [3.37, 8.73, 41.59], [2.31, 10.13, 41.41], [3.23, 0.16, 41.08], [1.2, 9.68, 40.13], [0.44, 1.22, 39.8], [3.88, 0.69, 39.55], [1.34, 8.26, 39.1], [2.99, 2.03, 38.85], [3.74, 10.7, 38.52], [0.7, 8.79, 37.56], [4.78, 10.18, 37.22], [0.7, 0.16, 36.86], [3.74, 9.68, 35.91], [2.99, 1.22, 35.58], [1.34, 0.69, 35.33], [3.88, 8.26, 34.88], [0.44, 2.03, 34.63], [1.2, 10.7, 34.3], [3.24, 8.79, 33.34], [2.24, 10.18, 32.99], [3.25, 0.16, 32.64], [1.2, 9.68, 31.69], [0.44, 1.22, 31.36], [3.88, 0.69, 31.11], [1.34, 8.26, 30.67], [2.98, 2.02, 30.41], [3.74, 10.67, 30.1], [0.71, 8.77, 29.13], [4.8, 10.17, 28.8], [0.67, 0.2, 28.51], [3.78, 9.64, 27.48], [2.98, 1.29, 27.14], [1.33, 0.7, 26.98], [3.86, 8.27, 26.42], [0.45, 2.04, 26.28], [1.46, 10.71, 26.0]], "largest_force_eV_per_A": 0.059}, "notes_on_the_results": {"warnings": ["Alone, the slab of GeO₂ has states deep in its gap, as a face that isn't fully reconstructed does. Its bare levels, the dipole and the work may therefore be far from a real surface's, and so may the line-up where the crystals hardly bond.", "Alone, the slab of GeO₂ has rearranged, moving an atom of Ge by 1.5 Å. Its bare levels are that slab's, and the work is measured against it."]}, "run_times": ["structure search with the learned potential PET-MAD and D3 (186 atoms): 620 s on 16 vCPUs (AMD EPYC).", "r²SCAN+rVV10 potentials and edges of a bulk crystal in our DFT code, 2 runs (9 to 12 atoms): 4 to 8 s each on 16 vCPUs (AMD EPYC, Intel Xeon).", "HSE06 band edges of a bulk crystal in our DFT code, 2 runs (9 to 12 atoms): 8 to 9 s each on 16 vCPUs (AMD EPYC).", "r²SCAN+rVV10 relaxation of a slab in our DFT code, 5 runs (90 to 186 atoms): 109 to 807 s each on 16 vCPUs (Intel Xeon).", "r²SCAN+rVV10 single point of a slab in our DFT code, 5 runs (90 to 186 atoms): 37 to 362 s each on 16 vCPUs (Intel Xeon)."]}